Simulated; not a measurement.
{"material": "Cmcm Zr₃AlN(010) on C2/c Nb₂O₅(001)", "family": "metals on semiconductors and insulators", "design": {"substrate": "Nb2O5", "film": "Zr3AlN", "fit": 1}, "method": "One abrupt interface between two stoichiometric slabs in vacuum, at 0 K, with the film strained to the substrate. Indices are on the axes of each space group's standard setting. Each crystal was relaxed beforehand in r²SCAN+rVV10 in VASP. The learned potential PET-MAD ranked its faces and endings, and with D3 chose the arrangement, and but for magnetic metals and some other magnets set the film's thinning and inner displacements and each slab's far face, which DFT holds as they are. r²SCAN+rVV10 in our DFT code (PAW, 480 eV, dipole correction) relaxed up to 6 Å on each side of the interface, and the same atoms of each slab alone, for up to three pairs of endings. The values are those of the pair with the highest work of separation less the cost of its two cuts, which is the potential's less what the bare slabs gain in DFT. Band edges are those of the unstrained bulk crystals in HSE06, plus any spin–orbit shift from r²SCAN in VASP, lined up by the atoms' potentials in each slab's middle, and followed to the interface along any field there.", "check_against_measurements": {"summary": "The barriers were compared with published measurements on 249 pairs, whatever face was measured and with a pair's two barriers related by its measured gap, and were 0.45 eV off for electrons and 0.53 for holes (root mean square), with the largest misses on wide gaps. Their differences between two substrates under one metal beat predicting none, though for electrons only narrowly without the gaps of over 5 eV, but those between two metals on one substrate didn't: they were 0.44 eV off against 0.38, though 70% of those measured at 0.2 eV or more had the right sign. The works were compared with those of 62 pairs, mostly from liquid drops on ceramics or glass and then raised by 28% (the median by which the solid metals' calculated surface energies exceed their liquids' measured surface tensions), and were 0.76 J/m² too high on average, most of all on nitrides, SiC and diamond, and their differences were worse than predicting none (1.04 against 0.54 J/m²). The dipole is unchecked. Where two metals' barriers were calculated to differ by 0.65 eV or more, the measured difference was typically a third of that, so a ranking of metals is the calculation's, and may not hold in real contacts. The 25 electron barriers that were calculated at 0.6 eV or less, with 1.5 eV or more for holes, were 0.5 eV too low on average. About a fifth of the library was added after this comparison: most of its magnets, ordered alloys and semimetals, every crystal of over 24 atoms, and those with Pr, Nd or a noble gas. Eleven electron barriers with those metals, seven of them Cr's, were then 0.77 eV off, or 0.43 without Cr on BN, which was 2.2 eV too low. Three more were stopped unfinished.", "properties": {"electron barrier": {"bar": "missed, with an error in a change of substrate of 0.63 eV, against a bar of 0.40 and 1.31 for predicting no change", "least_change_taken_as_resolved": "0.65 eV"}, "hole barrier": {"bar": "missed, with an error in a change of substrate of 0.80 eV, against a bar of 0.40 and 1.71 for predicting no change", "least_change_taken_as_resolved": "0.8 eV"}}, "failed": {"a barrier's change between two metals on one substrate": "an error of 0.44 eV, against a bar of 0.40 and 0.38 for predicting no change", "work of separation": "an error in a change of 1.04 J/m², against a bar of 0.45 and 0.54 for predicting no change"}}, "known_limit": "Against measurements of liquid metals on crystals with a gap, this method's works of separation did worse than predicting no change. They are those of ideal, clean faces, and can be many times the measured ones, above all on diamond, SiC and nitrides. Our DFT code often warns that a k-mesh, which is shifted off Γ, lacks the crystal's symmetry. For 107 bulk crystals with that warning, the HSE06 gaps were within 0.1 eV of VASP's. Its effect on the slabs is untested.", "warnings": ["Nothing tests how far the two crystals would react in time, or whether this interface could be grown. Other faces, endings or oxygen contents can give very different values."], "caution": "Some of these results are doubtful; see the notes after them.", "substrate": {"formula": "Nb2O5", "space_group": "C2/c", "lattice_lengths_A": [12.77, 4.868, 5.545], "face": "(001)", "cells_in_the_ending": 1, "outer_planes_before_relaxing": "O, O at 0.9 Å, Nb₂O at 1.5 Å, O at 2.2 Å", "on_the_relaxed_bare_face": "each element's outermost atom lies at a depth of 0.0 Å for O and 1.4 Å for Nb", "hse06_gap_eV": 4.11, "r2scan_rvv10_gap_without_spin_orbit_coupling_eV": 3.09, "spin_orbit_coupling_included": true, "bare_ionisation_energy_eV": 8.95, "bare_electron_affinity_eV": 4.84}, "film": {"formula": "Zr3AlN", "space_group": "Cmcm", "lattice_lengths_A": [3.361, 11.527, 8.983], "face": "(010)", "cells_in_the_ending": 1, "outer_planes_before_relaxing": "Zr₂, Zr at 0.9 Å, N₂ at 1.5 Å, Zr at 2.0 Å", "on_the_relaxed_bare_face": "each element's outermost atom lies at a depth of 0.0 Å for Zr, 1.3 Å for N and 4.2 Å for Al", "note": "The lattice lengths are the unstrained crystal's, and the bare levels the strained film's.", "bare_work_function_eV": 3.91}, "fit": "2 cells of Zr₃AlN(010) on 2 of Nb₂O₅(001), with [100] along [1-10], in 62.2 Å² and 138 atoms; the film is strained by +1.8% and +1.1% in the plane and −0.9% along its normal", "values": {"electron_barrier_eV": 0.53, "hole_barrier_eV": 3.57, "work_of_separation_J_per_m2": 3.21, "shortest_distance_across_A": 2.01, "interface_dipole_eV": -1.47}, "standard_errors": {}, "definitions": {"electron_barrier_eV": "The substrate's conduction edge less the Fermi level.", "hole_barrier_eV": "The Fermi level less the substrate's valence edge.", "work_of_separation_J_per_m2": "The energy to part the interface into two relaxed slabs, with the film still strained.", "shortest_distance_across_A": "The shortest distance between an atom of the substrate and one of the film.", "interface_dipole_eV": "How far joining raises the film's levels against the substrate's, from where a common vacuum level puts them."}, "search": ["the learned potential PET-MAD, with D3's dispersion, relaxed 30 placings of 3 pairs of endings, and has a work of separation of 3.23 J/m² for this one", "Nb₂O₅ ends, before relaxing and in one cell of its face, in O, O at 0.9 Å, Nb₂O at 1.5 Å, O at 2.2 Å", "Zr₃AlN ends, before relaxing and in one cell of its face, in Zr₂, Zr at 0.9 Å, N₂ at 1.5 Å, Zr at 2.0 Å"], "other_endings": ["in the same DFT with Zr₃AlN ending in Al, Zr₂ at 1.5 Å, Zr at 2.4 Å, N₂ at 2.9 Å (the cut goes through a plane of Al₂, and leaves it partly filled, with Al), which ranks 1.20 J/m² behind: electron barrier 0.32 eV, hole barrier 3.79 eV, dipole −0.38 eV and work of separation 1.96 J/m², with a bare work function of 4.79 eV for Zr₃AlN and Al–O nearest across (its joined cell's furthest atom, of O, moved 1.78 Å; less sure, for charge in r²SCAN's own bands and a rearranged joined cell)", "in the same DFT with Zr₃AlN ending in Al₂, Zr₂ at 1.5 Å, Zr at 2.4 Å, N₂ at 2.9 Å, which ranks 1.21 J/m² behind: electron barrier 0.30 eV, hole barrier 3.81 eV, dipole −0.96 eV and work of separation 1.99 J/m², with a bare work function of 4.18 eV for Zr₃AlN and Al–O nearest across (its joined cell's furthest atom, of O, moved 0.53 Å; less sure, for charge in r²SCAN's own bands)"], "bonding": "shortest distance across 2.01 Å (Zr–O, the film's atom first); contacts within 1.17 times their covalent radii and 0.7 Å of both atoms' shortest: Zr–O 25.7 per nm² at 2.01–2.57 Å", "structure": {"cell_A": [[2.434, 6.385, 0.0], [-7.302, 6.385, 0.0], [0.0, 0.0, 43.2]], "symbols": "O O Nb O Nb O O O O Nb O Nb O O O O Nb O Nb O O O O Nb O Nb O O O O Nb O Nb O O O O Nb O Nb O O O O Nb O Nb O O O O Nb O Nb O O O O Nb O Nb O O O O Nb O Nb O O O O Nb O Nb O O O O Nb O Nb O O O O Nb O Nb O O O O Nb O Nb O O Al Al Zr Zr Zr N N Zr Zr Zr Al Al Zr Zr Zr N N Zr Zr Zr Al Al Zr Zr Zr N N Zr Zr Zr Al Al Zr Zr Zr N N Zr Zr Zr", "substrate_atoms": 98, "positions_from_the_learned_potential_A": [[-2.63, 6.71, 6.73], [-5.02, 7.81, 7.68], [-3.57, 6.46, 8.13], [0.84, 4.54, 7.89], [-6.08, 9.13, 8.48], [-0.36, 1.91, 9.04], [-2.13, 5.8, 9.44], [-5.17, 9.39, 9.98], [-4.55, 6.79, 10.39], [-1.18, 5.74, 11.0], [-0.5, 3.96, 10.97], [-3.62, 8.52, 11.07], [0.35, 1.17, 11.7], [-5.15, 11.44, 12.2], [-4.59, 8.55, 12.56], [-0.35, 6.04, 13.07], [1.18, 5.02, 13.72], [0.49, 3.24, 13.73], [-6.13, 7.84, 13.73], [-2.79, 6.82, 14.38], [-4.59, 10.7, 14.89], [-5.14, 7.83, 15.24], [0.35, 5.32, 15.75], [-1.18, 4.3, 16.4], [-0.49, 2.52, 16.4], [-3.61, 7.12, 16.41], [-2.08, 6.1, 17.06], [-5.14, 9.98, 17.57], [-4.59, 7.11, 17.92], [-0.35, 4.6, 18.43], [1.18, 3.58, 19.08], [0.49, 1.8, 19.08], [-6.13, 6.4, 19.08], [-5.22, 11.77, 19.73], [-4.52, 9.18, 20.13], [-5.18, 6.36, 20.68], [0.37, 3.88, 21.17], [-3.57, 9.12, 21.62], [-2.77, 7.37, 21.77], [1.25, 5.72, 21.69], [-4.44, 10.95, 22.33], [-4.92, 8.31, 22.79], [0.28, 5.7, 23.25], [-0.54, 3.27, 23.76], [-6.44, 8.39, 23.83], [-6.87, 6.56, 24.49], [-1.26, 5.1, 24.29], [-5.39, 9.99, 24.6], [-0.47, 4.54, 26.05], [-0.2, 0.32, 6.73], [-0.16, 7.81, 7.68], [1.3, 6.46, 8.13], [-4.03, 4.54, 7.89], [-1.21, 9.13, 8.48], [-2.79, 8.3, 9.04], [-4.56, 12.18, 9.44], [-2.74, 3.0, 9.98], [0.32, 6.79, 10.39], [-6.05, 5.74, 11.0], [-2.93, 10.35, 10.97], [-1.18, 2.14, 11.07], [-2.08, 7.55, 11.7], [-2.71, 5.05, 12.2], [-2.16, 2.17, 12.56], [-5.22, 6.04, 13.07], [-3.69, 5.02, 13.72], [-1.95, 9.63, 13.73], [-1.26, 7.84, 13.73], [-0.35, 0.44, 14.38], [-2.16, 4.31, 14.89], [-0.28, 7.83, 15.24], [-4.52, 5.32, 15.75], [-3.61, 10.69, 16.4], [-2.92, 8.91, 16.4], [1.26, 7.12, 16.41], [-6.95, 6.1, 17.06], [-2.71, 3.59, 17.57], [0.28, 7.11, 17.92], [-5.22, 4.6, 18.43], [-3.69, 3.58, 19.08], [-1.95, 8.19, 19.08], [-1.26, 6.4, 19.08], [-2.79, 5.38, 19.73], [-2.13, 2.84, 20.19], [-0.2, 6.43, 20.62], [-2.03, 10.22, 21.17], [-1.26, 2.91, 21.74], [-0.34, 1.17, 22.09], [-3.68, 5.69, 21.75], [-2.09, 4.7, 22.44], [-0.29, 8.51, 22.91], [-4.54, 5.52, 23.43], [-2.69, 9.34, 24.37], [-0.94, 8.32, 24.61], [-2.25, 6.78, 25.33], [-3.74, 11.06, 24.19], [-2.85, 3.92, 25.29], [-3.61, 11.13, 26.29], [-0.06, 7.93, 36.47], [-3.71, 11.12, 36.35], [-0.11, 2.48, 35.11], [-3.65, 3.81, 35.11], [-4.32, 9.53, 34.1], [0.85, 3.94, 33.66], [-2.18, 8.73, 33.66], [-0.06, 7.93, 33.15], [1.8, 5.41, 32.21], [-4.35, 4.07, 32.21], [-1.88, 3.15, 30.85], [-4.32, 9.53, 30.88], [-0.81, 0.92, 29.38], [-1.76, 8.57, 29.4], [-3.72, 11.15, 28.62], [1.44, 5.57, 27.94], [-4.06, 3.89, 27.93], [-0.7, 6.42, 27.18], [1.36, 3.68, 26.56], [-2.88, 8.88, 26.58], [-1.28, 4.74, 36.47], [-4.93, 7.93, 36.35], [1.11, 5.67, 35.11], [-2.44, 7.0, 35.11], [-5.53, 6.34, 34.1], [-0.37, 0.75, 33.66], [-3.4, 5.54, 33.66], [-1.27, 4.74, 33.15], [0.59, 2.22, 32.21], [-3.14, 7.26, 32.21], [-0.67, 6.33, 30.85], [-5.53, 6.33, 30.89], [0.47, 4.1, 29.43], [-2.98, 5.37, 29.36], [-4.93, 7.91, 28.64], [0.22, 2.35, 27.97], [-2.85, 7.15, 27.98], [-1.92, 3.17, 27.15], [-7.04, 6.96, 26.56], [-3.82, 5.63, 26.46]], "relaxed_positions_A": [[-2.63, 6.71, 6.73], [-5.02, 7.81, 7.68], [-3.57, 6.46, 8.13], [0.84, 4.54, 7.89], [-6.08, 9.13, 8.48], [-0.36, 1.91, 9.04], [-2.13, 5.8, 9.44], [-5.17, 9.39, 9.98], [-4.55, 6.79, 10.39], [-1.18, 5.74, 11.0], [-0.5, 3.96, 10.97], [-3.62, 8.52, 11.07], [0.35, 1.17, 11.7], [-5.15, 11.44, 12.2], [-4.59, 8.55, 12.56], [-0.35, 6.04, 13.07], [1.18, 5.02, 13.72], [0.49, 3.24, 13.73], [-6.13, 7.84, 13.73], [-2.79, 6.82, 14.38], [-4.59, 10.7, 14.89], [-5.14, 7.83, 15.24], [0.35, 5.32, 15.75], [-1.18, 4.3, 16.4], [-0.49, 2.52, 16.4], [-3.61, 7.12, 16.41], [-2.08, 6.1, 17.06], [-5.14, 9.98, 17.57], [-4.59, 7.11, 17.92], [-0.35, 4.6, 18.43], [1.18, 3.58, 19.08], [0.49, 1.8, 19.08], [-6.13, 6.4, 19.08], [-5.22, 11.77, 19.73], [-4.64, 9.23, 20.21], [-5.16, 6.33, 20.64], [0.35, 3.91, 21.14], [-3.53, 9.13, 21.68], [-2.72, 7.3, 21.64], [1.14, 5.54, 21.73], [-4.5, 10.97, 22.27], [-4.86, 8.03, 22.77], [0.23, 5.91, 23.34], [-0.48, 3.16, 23.6], [-6.45, 8.16, 23.68], [-6.77, 6.33, 24.42], [-1.41, 4.92, 24.29], [-5.39, 9.76, 24.51], [-0.49, 4.31, 26.03], [-0.2, 0.32, 6.73], [-0.16, 7.81, 7.68], [1.3, 6.46, 8.13], [-4.03, 4.54, 7.89], [-1.21, 9.13, 8.48], [-2.79, 8.3, 9.04], [-4.56, 12.18, 9.44], [-2.74, 3.0, 9.98], [0.32, 6.79, 10.39], [-6.05, 5.74, 11.0], [-2.93, 10.35, 10.97], [-1.18, 2.14, 11.07], [-2.08, 7.55, 11.7], [-2.71, 5.05, 12.2], [-2.16, 2.17, 12.56], [-5.22, 6.04, 13.07], [-3.69, 5.02, 13.72], [-1.95, 9.63, 13.73], [-1.26, 7.84, 13.73], [-0.35, 0.44, 14.38], [-2.16, 4.31, 14.89], [-0.28, 7.83, 15.24], [-4.52, 5.32, 15.75], [-3.61, 10.69, 16.4], [-2.92, 8.91, 16.4], [1.26, 7.12, 16.41], [-6.95, 6.1, 17.06], [-2.71, 3.59, 17.57], [0.28, 7.11, 17.92], [-5.22, 4.6, 18.43], [-3.69, 3.58, 19.08], [-1.95, 8.19, 19.08], [-1.26, 6.4, 19.08], [-2.79, 5.38, 19.73], [-2.09, 2.88, 20.07], [-0.18, 6.49, 20.57], [-2.02, 10.21, 21.1], [-1.41, 2.74, 21.75], [-0.33, 1.09, 22.02], [-3.65, 5.7, 21.75], [-2.1, 4.64, 22.36], [-0.4, 8.43, 22.67], [-4.46, 5.31, 23.5], [-2.54, 8.89, 24.35], [-0.91, 7.49, 24.31], [-2.35, 6.49, 25.49], [-3.6, 10.69, 24.04], [-2.86, 3.86, 25.38], [-3.57, 10.75, 26.19], [-0.06, 7.65, 36.37], [-3.71, 10.85, 36.26], [-0.11, 2.2, 35.02], [-3.65, 3.53, 35.02], [-4.32, 9.25, 34.01], [0.84, 3.66, 33.57], [-2.18, 8.45, 33.57], [-0.06, 7.65, 33.05], [1.8, 5.13, 32.11], [-4.36, 3.79, 32.12], [-1.88, 2.87, 30.76], [-4.32, 9.25, 30.77], [-0.76, 0.64, 29.26], [-1.81, 8.32, 29.33], [-3.71, 10.85, 28.5], [1.44, 5.27, 27.84], [-4.03, 3.61, 27.89], [-0.72, 6.1, 27.2], [1.39, 3.42, 26.44], [-2.72, 8.59, 26.43], [-1.28, 4.46, 36.37], [-4.93, 7.65, 36.26], [1.1, 5.39, 35.02], [-2.44, 6.73, 35.02], [-5.54, 6.06, 34.01], [-0.37, 0.47, 33.57], [-3.4, 5.26, 33.57], [-1.27, 4.46, 33.05], [0.59, 1.94, 32.11], [-3.14, 6.98, 32.12], [-0.66, 6.05, 30.74], [-5.53, 6.06, 30.77], [0.49, 3.79, 29.34], [-3.02, 5.09, 29.29], [-4.94, 7.64, 28.53], [0.22, 2.1, 27.84], [-2.87, 6.89, 27.97], [-1.95, 2.9, 27.03], [-7.09, 6.68, 26.41], [-3.87, 5.41, 26.45]], "largest_force_eV_per_A": 0.067}, "notes_on_the_results": {"warnings": ["The crystals have begun to react or mix, and the values include that. These atoms have lost at least half of their shortest bonds to their own crystal, and are bonded to the other: 1 O of Nb₂O₅ (from Nb to Zr)."]}, "run_times": ["structure search with the learned potential PET-MAD and D3 (138 atoms): 276 s on 16 vCPUs (Intel Xeon).", "r²SCAN+rVV10 potentials and edges of a bulk crystal in our DFT code (14 atoms): 8 s on 16 vCPUs (Intel Xeon).", "HSE06 band edges of a bulk crystal in our DFT code (14 atoms): 19 s on 16 vCPUs (Intel Xeon).", "r²SCAN+rVV10 relaxation of a slab in our DFT code, 7 runs (40 to 138 atoms): 62 to 1,128 s each on 16 vCPUs (AMD EPYC, Intel Xeon).", "r²SCAN+rVV10 single point of a slab in our DFT code, 7 runs (40 to 138 atoms): 26 to 322 s each on 16 vCPUs (AMD EPYC, Intel Xeon)."]}